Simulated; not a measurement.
{"series": "Reactions of NbH2F3 in the gas: exchange at Nb–F", "what_changes": "the other molecule", "about": "These values are gathered from the members' own records, and the series may have further members that aren't given here. A pair of members is compared in the methods that have both. The methods disagree on it if two put it in opposite orders, each by more than any stated margin, and it's otherwise too close to tell if one is within that margin. Signs are counted likewise. A percentage is null where the mean size is within the margin. Agreement between methods doesn't show that they're right.", "quantities": [{"quantity": "the reaction's enthalpy at 298 K, in kJ/mol", "methods_and_checks": ["Single points in def2-TZVPD in PySCF, on ωB97X-D3(BJ) structures (or in a few cases ωB97X-V's) that the learned potential OrbMol-v2 proposed, with harmonic thermal terms. Each is one reaction of free molecules in the gas, which was listed by rule, and the pair may react faster in another way. Against measurements on small molecules, ωB97M-V missed three of our five marks. Its reaction enthalpies are off by 7 kJ/mol on average (8%) in 27 cases with no transition metal, which passed, and by 20 (24%) in 14 with one, which missed. Its 16 rates of abstraction are off threefold on average, which passed. Its 12 other rates are off twentyfold, and their changes between like cases by 106%, which missed. The worst are its only two of transition metals: Ti(NMe2)4 with NH3 is ten million times too slow, for no known reason, and Fe(CO)4 with H2, which changes spin, 20,000 times too fast. Its 20 activation energies are off by 7 kJ/mol (42%), which missed. In that order CCSD(T), which lacks that Ti case, is off by 6%, 16%, elevenfold, eightfold and 21%. Four more cases have no calculated rate. Nearly all the rates are of silanes and germanes, and none is of Mo, W, Ru, Rh or Ir, nor of an exchange between centres, a silylation, an addition to an oxo or a transfer of O."], "members": [{"member": "NbH2F3 + AlH3 → NbH3F2 + AlH2F", "note": "Its own record has doubts.", "ωB97M-V": -65.2, "PW6B95-D3(BJ)": -60.5, "PBE0-D3(BJ)": -60.8, "r²SCAN-D4": -46.4}, {"member": "NbH2F3 + BH3 → NbH3F2 + BH2F", "note": "Its own record has doubts.", "ωB97M-V": -27.1, "PW6B95-D3(BJ)": -25.9, "PBE0-D3(BJ)": -27.0, "r²SCAN-D4": -7.5}, {"member": "NbH2F3 + H2 → NbH3F2 + HF", "ωB97M-V": 111.4, "PW6B95-D3(BJ)": 117.5, "PBE0-D3(BJ)": 108.3, "r²SCAN-D4": 138.5}, {"member": "NbH2F3 + SiH4 → NbH3F2 + SiH3F", "ωB97M-V": -1.3, "PW6B95-D3(BJ)": 4.5, "PBE0-D3(BJ)": 4.6, "r²SCAN-D4": 20.7}], "agreement": {"margin": 4.0, "all methods": {"on_each_member's_sign": {"agree": 3, "disagree": 0, "too_close_to_tell": 1}, "on_each_pair's_order": {"agree": 6, "disagree": 0}}, "PW6B95-D3(BJ) against ωB97M-V": {"on_each_member's_sign": {"agree": 3, "disagree": 0, "too_close_to_tell": 1}, "on_each_pair's_order": {"agree": 6, "disagree": 0}, "mean_difference": 4.45, "mean_absolute_difference_as_percent_of_the_mean_size": 8.7, "mean_absolute_difference_in_changes_between_members_as_percent_of_their_mean_size": 2.8}, "PBE0-D3(BJ) against ωB97M-V": {"on_each_member's_sign": {"agree": 3, "disagree": 0, "too_close_to_tell": 1}, "on_each_pair's_order": {"agree": 6, "disagree": 0}, "mean_difference": 1.82, "mean_absolute_difference_as_percent_of_the_mean_size": 6.6, "mean_absolute_difference_in_changes_between_members_as_percent_of_their_mean_size": 5.6}, "r²SCAN-D4 against ωB97M-V": {"on_each_member's_sign": {"agree": 3, "disagree": 0, "too_close_to_tell": 1}, "on_each_pair's_order": {"agree": 6, "disagree": 0}, "mean_difference": 21.9, "mean_absolute_difference_as_percent_of_the_mean_size": 42.7, "mean_absolute_difference_in_changes_between_members_as_percent_of_their_mean_size": 4.9}}}, {"quantity": "the enthalpy of the fastest path's highest saddle over the free reactants at 298 K, in kJ/mol", "methods_and_checks": ["Single points in def2-TZVPD in PySCF, on ωB97X-D3(BJ) structures (or in a few cases ωB97X-V's) that the learned potential OrbMol-v2 proposed, with harmonic thermal terms. Each is one reaction of free molecules in the gas, which was listed by rule, and the pair may react faster in another way. Against measurements on small molecules, ωB97M-V missed three of our five marks. Its reaction enthalpies are off by 7 kJ/mol on average (8%) in 27 cases with no transition metal, which passed, and by 20 (24%) in 14 with one, which missed. Its 16 rates of abstraction are off threefold on average, which passed. Its 12 other rates are off twentyfold, and their changes between like cases by 106%, which missed. The worst are its only two of transition metals: Ti(NMe2)4 with NH3 is ten million times too slow, for no known reason, and Fe(CO)4 with H2, which changes spin, 20,000 times too fast. Its 20 activation energies are off by 7 kJ/mol (42%), which missed. In that order CCSD(T), which lacks that Ti case, is off by 6%, 16%, elevenfold, eightfold and 21%. Four more cases have no calculated rate. Nearly all the rates are of silanes and germanes, and none is of Mo, W, Ru, Rh or Ir, nor of an exchange between centres, a silylation, an addition to an oxo or a transfer of O."], "members": [{"member": "NbH2F3 + AlH3 → NbH3F2 + AlH2F", "note": "Its own record has doubts.", "ωB97M-V": -99.6, "PW6B95-D3(BJ)": -108.6, "PBE0-D3(BJ)": -108.3, "r²SCAN-D4": -108.1}, {"member": "NbH2F3 + H2 → NbH3F2 + HF", "ωB97M-V": 118.4, "PW6B95-D3(BJ)": 121.9, "PBE0-D3(BJ)": 109.3, "r²SCAN-D4": 117.5}, {"member": "NbH2F3 + SiH4 → NbH3F2 + SiH3F", "ωB97M-V": 34.5, "PW6B95-D3(BJ)": 30.9, "PBE0-D3(BJ)": 33.3, "r²SCAN-D4": 41.1}], "agreement": {"margin": 4.0, "all methods": {"on_each_member's_sign": {"agree": 3, "disagree": 0}, "on_each_pair's_order": {"agree": 3, "disagree": 0}}, "PW6B95-D3(BJ) against ωB97M-V": {"on_each_member's_sign": {"agree": 3, "disagree": 0}, "on_each_pair's_order": {"agree": 3, "disagree": 0}, "mean_difference": -3.03, "mean_absolute_difference_as_percent_of_the_mean_size": 6.4, "mean_absolute_difference_in_changes_between_members_as_percent_of_their_mean_size": 5.7}, "PBE0-D3(BJ) against ωB97M-V": {"on_each_member's_sign": {"agree": 3, "disagree": 0}, "on_each_pair's_order": {"agree": 3, "disagree": 0}, "mean_difference": -6.33, "mean_absolute_difference_as_percent_of_the_mean_size": 7.5, "mean_absolute_difference_in_changes_between_members_as_percent_of_their_mean_size": 3.6}, "r²SCAN-D4 against ωB97M-V": {"on_each_member's_sign": {"agree": 3, "disagree": 0}, "on_each_pair's_order": {"agree": 3, "disagree": 0}, "mean_difference": -0.933, "mean_absolute_difference_as_percent_of_the_mean_size": 6.3, "mean_absolute_difference_in_changes_between_members_as_percent_of_their_mean_size": 6.9}}}]}